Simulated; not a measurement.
{"material": "amorphous Si₇₃Sc₂₀La₇ oxynitride with 23% N", "family": "silicate, aluminate and oxynitride glasses", "design": {"Al": 0, "Mg": 0, "Sr": 0, "La": 7, "Y": 0, "Sc": 20, "Ta": 0, "Ti": 0, "nitrogen": 23}, "nominal_atomic_percent": {"Si": 27.31, "Sc": 7.48, "La": 2.62, "O": 48.19, "N": 14.39}, "method": "One small cell of this glass, which a learned potential quenched from the melt. r²SCAN in the DFT code relaxed the atoms without spin, in a cell whose volume the potential had set, and HSE06 was run on the result. A gap lies between a cell's highest filled and lowest empty levels at Γ, so tail and defect states count. The formation energy is from the elements' crystals and O₂ and N₂ molecules, with no correction. The quench is many orders of magnitude faster than any real melt's, and the glass has no hydrogen or pores, so a deposited film may be denser or lighter. This composition may crystallise, unmix or lose nitrogen when it is really melted.", "check_against_measurements": "None of these values has been checked against measurements.", "atoms_in_the_cell": {"La": 2, "N": 12, "O": 38, "Sc": 6, "Si": 22}, "shows_crystalline_order": false, "formation_energy_ev_per_atom": -2.619, "r2scan_gap_ev": 3.569, "hse06_gap_ev": 4.813, "relaxation": {"converged": true, "steps": 8, "energy_change_ev": -0.141, "largest_force_left_ev_per_angstrom": 0.047}, "structure_from_the_learned_potential": {"cubic_cell_side_angstrom": 10.206, "positions_angstrom": {"La": [[8.338, 7.482, 4.653], [6.604, 8.827, 1.304]], "N": [[0.212, 9.585, 8.971], [7.778, 5.908, 9.92], [5.079, 5.262, 0.775], [7.795, 5.541, 6.956], [1.632, 3.277, 6.625], [2.85, 5.581, 6.067], [9.89, 0.149, 1.439], [7.425, 2.757, 6.972], [1.478, 3.678, 3.859], [5.441, 6.346, 5.707], [4.733, 3.545, 5.967], [3.811, 2.916, 2.225]], "O": [[0.307, 9.652, 4.044], [4.471, 8.042, 2.286], [7.634, 6.843, 2.32], [4.786, 5.079, 3.503], [2.104, 5.876, 1.95], [4.903, 1.251, 0.294], [8.888, 1.715, 9.339], [3.922, 7.989, 7.139], [9.6, 6.977, 8.165], [1.817, 1.227, 2.735], [6.766, 9.106, 3.941], [3.054, 9.897, 8.621], [9.635, 5.039, 1.672], [6.194, 3.145, 1.965], [2.115, 8.977, 2.438], [6.759, 3.532, 9.438], [7.957, 9.623, 9.76], [9.686, 7.471, 0.853], [1.375, 10.185, 6.598], [4.151, 9.829, 4.253], [9.498, 4.06, 5.491], [6.919, 7.966, 7.284], [9.086, 9.491, 6.146], [3.116, 7.545, 4.527], [0.107, 6.719, 4.404], [9.239, 4.071, 8.533], [5.593, 5.799, 8.421], [6.08, 1.273, 5.125], [2.689, 7.473, 9.43], [1.434, 3.382, 1.156], [4.976, 8.291, 9.785], [1.028, 5.37, 9.786], [10.14, 1.671, 5.235], [3.33, 3.761, 8.373], [1.683, 1.64, 8.888], [6.981, 4.329, 4.764], [5.726, 0.662, 2.573], [5.106, 1.374, 7.572]], "Sc": [[1.224, 3.583, 8.643], [1.743, 5.791, 4.171], [8.549, 8.848, 7.959], [3.721, 6.813, 0.881], [3.847, 1.765, 8.945], [0.708, 7.527, 9.591]], "Si": [[3.81, 8.43, 8.695], [5.719, 0.089, 4.122], [5.414, 4.78, 4.977], [9.373, 0.253, 10.101], [1.491, 0.168, 8.22], [4.96, 4.236, 2.115], [3.429, 8.672, 3.361], [5.117, 1.908, 1.73], [8.654, 6.281, 1.203], [6.235, 5.08, 9.759], [2.127, 2.788, 2.574], [0.654, 3.143, 5.261], [0.985, 4.956, 1.163], [3.814, 6.914, 5.925], [8.006, 2.868, 8.607], [7.997, 4.095, 6.023], [0.13, 0.11, 5.511], [3.167, 4.041, 6.707], [0.868, 10.119, 2.556], [5.816, 2.222, 6.431], [6.353, 6.476, 7.141], [8.68, 5.664, 8.431]]}}, "structure_relaxed_by_dft": {"cubic_cell_side_angstrom": 10.206, "positions_angstrom": {"La": [[8.341, 7.473, 4.634], [6.583, 8.876, 1.323]], "N": [[0.202, 9.585, 8.952], [7.794, 5.906, 9.92], [5.096, 5.283, 0.793], [7.769, 5.506, 6.985], [1.655, 3.237, 6.614], [2.852, 5.568, 6.091], [9.876, 0.165, 1.459], [7.446, 2.725, 6.967], [1.47, 3.71, 3.873], [5.459, 6.341, 5.698], [4.753, 3.539, 5.979], [3.799, 2.933, 2.209]], "O": [[0.28, 9.662, 4.059], [4.448, 8.014, 2.304], [7.665, 6.912, 2.289], [4.827, 5.047, 3.508], [2.1, 5.89, 1.919], [4.924, 1.242, 0.291], [8.852, 1.699, 9.355], [3.971, 7.983, 7.13], [9.585, 6.966, 8.138], [1.804, 1.253, 2.775], [6.766, 9.115, 3.914], [3.045, 9.875, 8.591], [9.64, 5.082, 1.706], [6.192, 3.138, 1.941], [2.109, 9.002, 2.483], [6.747, 3.545, 9.415], [7.968, 9.599, 9.774], [9.728, 7.468, 0.797], [1.358, 0.035, 6.582], [4.157, 9.828, 4.261], [9.53, 4.104, 5.532], [6.909, 7.946, 7.323], [9.064, 9.517, 6.162], [3.118, 7.536, 4.54], [0.105, 6.726, 4.387], [9.247, 4.052, 8.504], [5.564, 5.803, 8.438], [6.083, 1.259, 5.143], [2.699, 7.433, 9.402], [1.41, 3.395, 1.168], [4.964, 8.299, 9.783], [0.993, 5.353, 9.767], [10.096, 1.696, 5.211], [3.346, 3.715, 8.367], [1.692, 1.626, 8.902], [7.011, 4.316, 4.771], [5.712, 0.678, 2.579], [5.134, 1.37, 7.594]], "Sc": [[1.246, 3.552, 8.613], [1.723, 5.816, 4.161], [8.516, 8.853, 7.956], [3.722, 6.821, 0.869], [3.852, 1.749, 8.951], [0.708, 7.518, 9.532]], "Si": [[3.798, 8.409, 8.683], [5.72, 0.095, 4.12], [5.444, 4.762, 4.982], [9.378, 0.233, 10.113], [1.482, 0.173, 8.201], [4.969, 4.229, 2.114], [3.427, 8.674, 3.38], [5.104, 1.914, 1.723], [8.679, 6.309, 1.19], [6.242, 5.093, 9.767], [2.108, 2.817, 2.586], [0.652, 3.145, 5.257], [0.965, 4.963, 1.147], [3.827, 6.893, 5.926], [8.003, 2.863, 8.613], [8.019, 4.075, 6.037], [0.098, 0.137, 5.514], [3.183, 4.013, 6.702], [0.855, 10.149, 2.58], [5.828, 2.214, 6.441], [6.345, 6.455, 7.155], [8.683, 5.646, 8.436]]}}, "run_times": ["a learned potential's quench at 7 K/ps in LAMMPS, 4 melts to a run, 4 runs (398 to 401 atoms): 4,602 to 4,833 s each on 4 vCPUs (AMD EPYC).", "a learned potential's quench of 6 small cells in LAMMPS (80 atoms): 231 s on 4 vCPUs (AMD EPYC).", "r²SCAN relaxation, 6 runs (80 to 83 atoms): 32 to 89 s each on 16 vCPUs (AMD EPYC, Intel Xeon).", "r²SCAN single point, 6 runs (80 to 83 atoms): 6 to 21 s each on 16 vCPUs (AMD EPYC, Intel Xeon).", "HSE06 single point, 6 runs (80 to 83 atoms): 13 to 27 s each on 16 vCPUs (AMD EPYC, Intel Xeon)."]}